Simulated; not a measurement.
{"series": "Thermal ALD on Mo₃Si(110) from Mo(C6H6)2", "what_changes": "the co-reactant", "about": "These values are gathered from the members' own records, and the series may have further members that aren't given here. A pair of members is compared in the methods that have both. The methods disagree on it if two put it in opposite orders, each by more than any stated margin, and it's otherwise too close to tell if one is within that margin. Signs are counted likewise. A percentage is null where the mean size is within the margin. Agreement between methods doesn't show that they're right.", "quantities": [{"quantity": "the lowest temperature at which the film grows, limited or not, in K", "methods_and_checks": ["Our own mean-field simulations of thermal ALD on one face of the film, every 25 °C from 50 to 650 °C, with rate constants from plane-wave DFT: rev-vdW-DF2's structures and vibrations, and each functional's single points. Doses are 10 Pa of the precursor for 2 s and 100 Pa of each co-reactant for 10 s. optB88-vdW is close kin to rev-vdW-DF2, and RPBE has no dispersion, which can give a molecule a false barrier to landing. The model has only the film's own surface and buries free carbon only where a quantity says so, so it can miss the decomposition that ends a real window. It assumes that by-products never return, so that an uphill cycle can run, that a dose of Si or B limits itself, and that just one layer of a compound film can react in a cycle, and mixes freely. It also assumes that H and a co-reactant's own species don't crowd the precursor's, though in DFT's layers they do. Many windows rest on that, so a note gives rev-vdW-DF2's value with shared crowding where it differs. Each cycle has its own list of steps, whose choice can change a carbon-bearing precursor's growth hundreds of times, and decide whether there is any. A full layer can jam, since a step's products need their whole size in it, which can give a false lack of growth. Growth can be very sensitive to those sizes: making one residue 7% smaller cut one cycle's a hundredfold, and giving fragments that differ only in H their own sizes, in place of one, moved some onsets by over 200 K, in several functionals alike. Growth counts as the film's where it's near its composition, the precursor doesn't go on depositing with its residues, and no one foreign solid stays favoured, with over one atom a nm² of its foreign elements on the face, through all the doses (in unlimited growth, the precursor's) of the last cycle, or of most of the last ones where they swing. One usually is after some dose, so a real film may be impure. Growth doesn't count as self-limited where a longer dose of the precursor, or of a co-reactant with Al or Zn, was found to raise the deposit steeply, to several layers. All four functionals put every checked deposition from a halide, a carbonyl or RuO4 too far uphill, by about half of its enthalpy's mean size, so a lack of growth, or etching, may be false even where they agree. This model missed our pass mark against published processes (70% of each outcome right, and temperatures within 50 K, better than guessing their median and 75% in order). So did an earlier version, whose cases guided its changes. It ran at its own doses, on flat faces, and is fitted to no case, but wasn't built blind to any. Growth counted, self-limited or not, at any temperature that the paper tried, unless one foreign solid stayed favoured. The figures are rev-vdW-DF2's. Its new cases are too few for a pass. Of 6 processes that grew the metal, it grew it in 3, but all of those are just old cases with one more dose. In 6 that grew an oxide or a nitride, it grew no metal, but nothing else either. For 7 precursors, its temperatures of decomposition were a mean 219 K from the published ones (42% of the absolute temperature; +162 K with its sign), or 120 K (23%; +40 K) if their carbon can become graphite, against 85 K for guessing their median. Many of the published ones are only upper bounds, and one is disputed. On the old cases, which are no test of the changes, it grew the metal in 19 of the 24 that did (RPBE in 4, and rev-vdW-DF2 in 2 if every adsorbate crowds every other), and wrongly in 3 of the 11 that didn't. It was off by 78 K (16%; +58 K) in 18 lowest reported temperatures of growth, against 47 K for guessing, and by 267 K (50%; +255 K) in 8 of decomposition, or 126 K (24%; +37 K) with graphite, against 86 K. Temperatures outside 50 to 650 °C count as those ends, and without graphite 9 of the 15 precursors didn't decompose below 650 °C. Most of the processes that grew the metal burn the ligands of Ru, Rh or Ir, and none confirms the model's growth from a chloride, or of a silicide or an aluminide. The model also missed our pass mark on published processes for Co, Cu, Ni, Pt, W and four nitrides, with no silicide or aluminide among them. They were listed beforehand, but the model was then changed after runs on closely related cycles, and a few weren't calculated. In rev-vdW-DF2 it grew the metal in 13 of 15 that did (7 if every adsorbate crowds every other, and 4 in RPBE), though two of those were only a Cu precursor's own decomposition. The count stayed at 13 until more of nitrogen's steps were added, which made it 14, but that came after these results had been seen, so the gain is no test. It grew the metal in just 2 of 12 more that had been set aside as poorer tests. It grew a conducting nitride in 2 of 10 that did, and only from 450 °C. Of 28 that gave an oxide, another nitride or nothing, it wrongly grew the conductor in 11 (4 with that crowding), and nothing in 14. With O₂ or O₃ as the only co-reactant, all 12 processes of Co, Cu, Ni and W really gave oxides, but it gave the metal in 7. It was off by a mean 122 K (23% of the absolute temperature; +89 K with its sign) in 11 lowest reported temperatures of growth, most of all on the nitrides, against 79 K for guessing their median. In 11 temperatures of decomposition, many only bounds and none on Cu or Ni, it was off by 264 K (51%; +264 K), or 135 K (26%; +84 K) with graphite, against 66 K. Those figures count as 650 °C the 2 that didn't grow below that, and the 7 that didn't decompose (1 with graphite)."], "members": [{"member": "Si2Cl6 and then H2", "note": "None up to 923 K in rev-vdW-DF2, r²SCAN+rVV10 and RPBE. The cycles already deposit from 723 K in rev-vdW-DF2 (solid C), and only the favouring of that solid keeps this from counting. How much of it would form wasn't calculated. The precursor's carbon has no sink in the model's main runs, so any that stays shuts the face, and limits the growth by assumption. A lack of deposition by the precursor alone, or a window's upper end, is therefore no sign that it's stable. In the other limit, if its carbon can also become graphite with no barrier, which may be too easy, the precursor alone first goes on depositing at 300 °C in rev-vdW-DF2. Only bare C atoms and chains become graphite, so any other fragments can jam the face, and delay that by over 100 K. ", "optB88-vdW": 698.0}, {"member": "Si2H6", "note": "None up to 923 K in rev-vdW-DF2, r²SCAN+rVV10, optB88-vdW and RPBE. The precursor's carbon has no sink in the model's main runs, so any that stays shuts the face, and limits the growth by assumption. A lack of deposition by the precursor alone, or a window's upper end, is therefore no sign that it's stable. In the other limit, if its carbon can also become graphite with no barrier, which may be too easy, the precursor alone first goes on depositing at 300 °C in rev-vdW-DF2. Only bare C atoms and chains become graphite, so any other fragments can jam the face, and delay that by over 100 K. "}, {"member": "Si3H8", "note": "None up to 923 K in rev-vdW-DF2, r²SCAN+rVV10, optB88-vdW and RPBE. The precursor's carbon has no sink in the model's main runs, so any that stays shuts the face, and limits the growth by assumption. A lack of deposition by the precursor alone, or a window's upper end, is therefore no sign that it's stable. In the other limit, if its carbon can also become graphite with no barrier, which may be too easy, the precursor alone first goes on depositing at 300 °C in rev-vdW-DF2. Only bare C atoms and chains become graphite, so any other fragments can jam the face, and delay that by over 100 K. "}, {"member": "SiCl4 and then H2", "note": "None up to 923 K in rev-vdW-DF2 and RPBE. The cycles already deposit from 673 K in rev-vdW-DF2 (solid C) and 648 K in optB88-vdW (solid C), and only the favouring of that solid keeps this from counting. How much of it would form wasn't calculated. The precursor's carbon has no sink in the model's main runs, so any that stays shuts the face, and limits the growth by assumption. A lack of deposition by the precursor alone, or a window's upper end, is therefore no sign that it's stable. In the other limit, if its carbon can also become graphite with no barrier, which may be too easy, the precursor alone first goes on depositing at 300 °C in rev-vdW-DF2. Only bare C atoms and chains become graphite, so any other fragments can jam the face, and delay that by over 100 K. ", "r²SCAN+rVV10": 773.0, "optB88-vdW": 698.0}, {"member": "SiH2Cl2", "note": "None up to 923 K in rev-vdW-DF2, r²SCAN+rVV10, optB88-vdW and RPBE. The precursor's carbon has no sink in the model's main runs, so any that stays shuts the face, and limits the growth by assumption. A lack of deposition by the precursor alone, or a window's upper end, is therefore no sign that it's stable. In the other limit, if its carbon can also become graphite with no barrier, which may be too easy, the precursor alone first goes on depositing at 300 °C in rev-vdW-DF2. Only bare C atoms and chains become graphite, so any other fragments can jam the face, and delay that by over 100 K. "}, {"member": "SiH2I2", "note": "None up to 923 K in rev-vdW-DF2, r²SCAN+rVV10, optB88-vdW and RPBE. The precursor's carbon has no sink in the model's main runs, so any that stays shuts the face, and limits the growth by assumption. A lack of deposition by the precursor alone, or a window's upper end, is therefore no sign that it's stable. In the other limit, if its carbon can also become graphite with no barrier, which may be too easy, the precursor alone first goes on depositing at 300 °C in rev-vdW-DF2. Only bare C atoms and chains become graphite, so any other fragments can jam the face, and delay that by over 100 K. "}, {"member": "SiH3CH3", "note": "None up to 923 K in rev-vdW-DF2, r²SCAN+rVV10, optB88-vdW and RPBE. The precursor's carbon has no sink in the model's main runs, so any that stays shuts the face, and limits the growth by assumption. A lack of deposition by the precursor alone, or a window's upper end, is therefore no sign that it's stable. In the other limit, if its carbon can also become graphite with no barrier, which may be too easy, the precursor alone first goes on depositing at 300 °C in rev-vdW-DF2. Only bare C atoms and chains become graphite, so any other fragments can jam the face, and delay that by over 100 K. "}, {"member": "SiH3Cl", "note": "None up to 923 K in rev-vdW-DF2, r²SCAN+rVV10, optB88-vdW and RPBE. The precursor's carbon has no sink in the model's main runs, so any that stays shuts the face, and limits the growth by assumption. A lack of deposition by the precursor alone, or a window's upper end, is therefore no sign that it's stable. In the other limit, if its carbon can also become graphite with no barrier, which may be too easy, the precursor alone first goes on depositing at 300 °C in rev-vdW-DF2. Only bare C atoms and chains become graphite, so any other fragments can jam the face, and delay that by over 100 K. "}, {"member": "SiH3N(CH3)2", "note": "None up to 923 K in rev-vdW-DF2, r²SCAN+rVV10, optB88-vdW and RPBE. The precursor's carbon has no sink in the model's main runs, so any that stays shuts the face, and limits the growth by assumption. A lack of deposition by the precursor alone, or a window's upper end, is therefore no sign that it's stable. In the other limit, if its carbon can also become graphite with no barrier, which may be too easy, the precursor alone first goes on depositing at 300 °C in rev-vdW-DF2. Only bare C atoms and chains become graphite, so any other fragments can jam the face, and delay that by over 100 K. "}, {"member": "SiH4", "note": "None up to 923 K in rev-vdW-DF2, r²SCAN+rVV10, optB88-vdW and RPBE. The precursor's carbon has no sink in the model's main runs, so any that stays shuts the face, and limits the growth by assumption. A lack of deposition by the precursor alone, or a window's upper end, is therefore no sign that it's stable. In the other limit, if its carbon can also become graphite with no barrier, which may be too easy, the precursor alone first goes on depositing at 300 °C in rev-vdW-DF2. Only bare C atoms and chains become graphite, so any other fragments can jam the face, and delay that by over 100 K. "}, {"member": "SiH4 and then H2", "note": "None up to 923 K in rev-vdW-DF2, r²SCAN+rVV10, optB88-vdW and RPBE. The precursor's carbon has no sink in the model's main runs, so any that stays shuts the face, and limits the growth by assumption. A lack of deposition by the precursor alone, or a window's upper end, is therefore no sign that it's stable. In the other limit, if its carbon can also become graphite with no barrier, which may be too easy, the precursor alone first goes on depositing at 300 °C in rev-vdW-DF2. Only bare C atoms and chains become graphite, so any other fragments can jam the face, and delay that by over 100 K. "}, {"member": "SiHCl3 and then H2", "note": "None up to 923 K in rev-vdW-DF2, r²SCAN+rVV10 and RPBE. With shared crowding, 798 K. The precursor's carbon has no sink in the model's main runs, so any that stays shuts the face, and limits the growth by assumption. A lack of deposition by the precursor alone, or a window's upper end, is therefore no sign that it's stable. In the other limit, if its carbon can also become graphite with no barrier, which may be too easy, the precursor alone first goes on depositing at 300 °C in rev-vdW-DF2. Only bare C atoms and chains become graphite, so any other fragments can jam the face, and delay that by over 100 K. ", "optB88-vdW": 873.0}]}, {"quantity": "the width of the film's window of self-limited growth up to 400 °C, in K (25 for each temperature in it)", "methods_and_checks": ["Our own mean-field simulations of thermal ALD on one face of the film, every 25 °C from 50 to 650 °C, with rate constants from plane-wave DFT: rev-vdW-DF2's structures and vibrations, and each functional's single points. Doses are 10 Pa of the precursor for 2 s and 100 Pa of each co-reactant for 10 s. optB88-vdW is close kin to rev-vdW-DF2, and RPBE has no dispersion, which can give a molecule a false barrier to landing. The model has only the film's own surface and buries free carbon only where a quantity says so, so it can miss the decomposition that ends a real window. It assumes that by-products never return, so that an uphill cycle can run, that a dose of Si or B limits itself, and that just one layer of a compound film can react in a cycle, and mixes freely. It also assumes that H and a co-reactant's own species don't crowd the precursor's, though in DFT's layers they do. Many windows rest on that, so a note gives rev-vdW-DF2's value with shared crowding where it differs. Each cycle has its own list of steps, whose choice can change a carbon-bearing precursor's growth hundreds of times, and decide whether there is any. A full layer can jam, since a step's products need their whole size in it, which can give a false lack of growth. Growth can be very sensitive to those sizes: making one residue 7% smaller cut one cycle's a hundredfold, and giving fragments that differ only in H their own sizes, in place of one, moved some onsets by over 200 K, in several functionals alike. Growth counts as the film's where it's near its composition, the precursor doesn't go on depositing with its residues, and no one foreign solid stays favoured, with over one atom a nm² of its foreign elements on the face, through all the doses (in unlimited growth, the precursor's) of the last cycle, or of most of the last ones where they swing. One usually is after some dose, so a real film may be impure. Growth doesn't count as self-limited where a longer dose of the precursor, or of a co-reactant with Al or Zn, was found to raise the deposit steeply, to several layers. All four functionals put every checked deposition from a halide, a carbonyl or RuO4 too far uphill, by about half of its enthalpy's mean size, so a lack of growth, or etching, may be false even where they agree. This model missed our pass mark against published processes (70% of each outcome right, and temperatures within 50 K, better than guessing their median and 75% in order). So did an earlier version, whose cases guided its changes. It ran at its own doses, on flat faces, and is fitted to no case, but wasn't built blind to any. Growth counted, self-limited or not, at any temperature that the paper tried, unless one foreign solid stayed favoured. The figures are rev-vdW-DF2's. Its new cases are too few for a pass. Of 6 processes that grew the metal, it grew it in 3, but all of those are just old cases with one more dose. In 6 that grew an oxide or a nitride, it grew no metal, but nothing else either. For 7 precursors, its temperatures of decomposition were a mean 219 K from the published ones (42% of the absolute temperature; +162 K with its sign), or 120 K (23%; +40 K) if their carbon can become graphite, against 85 K for guessing their median. Many of the published ones are only upper bounds, and one is disputed. On the old cases, which are no test of the changes, it grew the metal in 19 of the 24 that did (RPBE in 4, and rev-vdW-DF2 in 2 if every adsorbate crowds every other), and wrongly in 3 of the 11 that didn't. It was off by 78 K (16%; +58 K) in 18 lowest reported temperatures of growth, against 47 K for guessing, and by 267 K (50%; +255 K) in 8 of decomposition, or 126 K (24%; +37 K) with graphite, against 86 K. Temperatures outside 50 to 650 °C count as those ends, and without graphite 9 of the 15 precursors didn't decompose below 650 °C. Most of the processes that grew the metal burn the ligands of Ru, Rh or Ir, and none confirms the model's growth from a chloride, or of a silicide or an aluminide. The model also missed our pass mark on published processes for Co, Cu, Ni, Pt, W and four nitrides, with no silicide or aluminide among them. They were listed beforehand, but the model was then changed after runs on closely related cycles, and a few weren't calculated. In rev-vdW-DF2 it grew the metal in 13 of 15 that did (7 if every adsorbate crowds every other, and 4 in RPBE), though two of those were only a Cu precursor's own decomposition. The count stayed at 13 until more of nitrogen's steps were added, which made it 14, but that came after these results had been seen, so the gain is no test. It grew the metal in just 2 of 12 more that had been set aside as poorer tests. It grew a conducting nitride in 2 of 10 that did, and only from 450 °C. Of 28 that gave an oxide, another nitride or nothing, it wrongly grew the conductor in 11 (4 with that crowding), and nothing in 14. With O₂ or O₃ as the only co-reactant, all 12 processes of Co, Cu, Ni and W really gave oxides, but it gave the metal in 7. It was off by a mean 122 K (23% of the absolute temperature; +89 K with its sign) in 11 lowest reported temperatures of growth, most of all on the nitrides, against 79 K for guessing their median. In 11 temperatures of decomposition, many only bounds and none on Cu or Ni, it was off by 264 K (51%; +264 K), or 135 K (26%; +84 K) with graphite, against 66 K. Those figures count as 650 °C the 2 that didn't grow below that, and the 7 that didn't decompose (1 with graphite)."], "members": [{"member": "Si2Cl6 and then H2", "note": "The precursor's carbon has no sink in the model's main runs, so any that stays shuts the face, and limits the growth by assumption. A lack of deposition by the precursor alone, or a window's upper end, is therefore no sign that it's stable. In the other limit, if its carbon can also become graphite with no barrier, which may be too easy, the precursor alone first goes on depositing at 300 °C in rev-vdW-DF2. Only bare C atoms and chains become graphite, so any other fragments can jam the face, and delay that by over 100 K. ", "rev-vdW-DF2": 0.0, "r²SCAN+rVV10": 0.0, "optB88-vdW": 0.0, "RPBE": 0.0}, {"member": "Si2H6", "note": "The precursor's carbon has no sink in the model's main runs, so any that stays shuts the face, and limits the growth by assumption. A lack of deposition by the precursor alone, or a window's upper end, is therefore no sign that it's stable. In the other limit, if its carbon can also become graphite with no barrier, which may be too easy, the precursor alone first goes on depositing at 300 °C in rev-vdW-DF2. Only bare C atoms and chains become graphite, so any other fragments can jam the face, and delay that by over 100 K. ", "rev-vdW-DF2": 0.0, "r²SCAN+rVV10": 0.0, "optB88-vdW": 0.0, "RPBE": 0.0}, {"member": "Si3H8", "note": "The precursor's carbon has no sink in the model's main runs, so any that stays shuts the face, and limits the growth by assumption. A lack of deposition by the precursor alone, or a window's upper end, is therefore no sign that it's stable. In the other limit, if its carbon can also become graphite with no barrier, which may be too easy, the precursor alone first goes on depositing at 300 °C in rev-vdW-DF2. Only bare C atoms and chains become graphite, so any other fragments can jam the face, and delay that by over 100 K. ", "rev-vdW-DF2": 0.0, "r²SCAN+rVV10": 0.0, "optB88-vdW": 0.0, "RPBE": 0.0}, {"member": "SiCl4 and then H2", "note": "The precursor's carbon has no sink in the model's main runs, so any that stays shuts the face, and limits the growth by assumption. A lack of deposition by the precursor alone, or a window's upper end, is therefore no sign that it's stable. In the other limit, if its carbon can also become graphite with no barrier, which may be too easy, the precursor alone first goes on depositing at 300 °C in rev-vdW-DF2. Only bare C atoms and chains become graphite, so any other fragments can jam the face, and delay that by over 100 K. ", "rev-vdW-DF2": 0.0, "r²SCAN+rVV10": 0.0, "optB88-vdW": 0.0, "RPBE": 0.0}, {"member": "SiH2Cl2", "note": "The precursor's carbon has no sink in the model's main runs, so any that stays shuts the face, and limits the growth by assumption. A lack of deposition by the precursor alone, or a window's upper end, is therefore no sign that it's stable. In the other limit, if its carbon can also become graphite with no barrier, which may be too easy, the precursor alone first goes on depositing at 300 °C in rev-vdW-DF2. Only bare C atoms and chains become graphite, so any other fragments can jam the face, and delay that by over 100 K. ", "rev-vdW-DF2": 0.0, "r²SCAN+rVV10": 0.0, "optB88-vdW": 0.0, "RPBE": 0.0}, {"member": "SiH2I2", "note": "The precursor's carbon has no sink in the model's main runs, so any that stays shuts the face, and limits the growth by assumption. A lack of deposition by the precursor alone, or a window's upper end, is therefore no sign that it's stable. In the other limit, if its carbon can also become graphite with no barrier, which may be too easy, the precursor alone first goes on depositing at 300 °C in rev-vdW-DF2. Only bare C atoms and chains become graphite, so any other fragments can jam the face, and delay that by over 100 K. ", "rev-vdW-DF2": 0.0, "r²SCAN+rVV10": 0.0, "optB88-vdW": 0.0, "RPBE": 0.0}, {"member": "SiH3CH3", "note": "The precursor's carbon has no sink in the model's main runs, so any that stays shuts the face, and limits the growth by assumption. A lack of deposition by the precursor alone, or a window's upper end, is therefore no sign that it's stable. In the other limit, if its carbon can also become graphite with no barrier, which may be too easy, the precursor alone first goes on depositing at 300 °C in rev-vdW-DF2. Only bare C atoms and chains become graphite, so any other fragments can jam the face, and delay that by over 100 K. ", "rev-vdW-DF2": 0.0, "r²SCAN+rVV10": 0.0, "optB88-vdW": 0.0, "RPBE": 0.0}, {"member": "SiH3Cl", "note": "The precursor's carbon has no sink in the model's main runs, so any that stays shuts the face, and limits the growth by assumption. A lack of deposition by the precursor alone, or a window's upper end, is therefore no sign that it's stable. In the other limit, if its carbon can also become graphite with no barrier, which may be too easy, the precursor alone first goes on depositing at 300 °C in rev-vdW-DF2. Only bare C atoms and chains become graphite, so any other fragments can jam the face, and delay that by over 100 K. ", "rev-vdW-DF2": 0.0, "r²SCAN+rVV10": 0.0, "optB88-vdW": 0.0, "RPBE": 0.0}, {"member": "SiH3N(CH3)2", "note": "The precursor's carbon has no sink in the model's main runs, so any that stays shuts the face, and limits the growth by assumption. A lack of deposition by the precursor alone, or a window's upper end, is therefore no sign that it's stable. In the other limit, if its carbon can also become graphite with no barrier, which may be too easy, the precursor alone first goes on depositing at 300 °C in rev-vdW-DF2. Only bare C atoms and chains become graphite, so any other fragments can jam the face, and delay that by over 100 K. ", "rev-vdW-DF2": 0.0, "r²SCAN+rVV10": 0.0, "optB88-vdW": 0.0, "RPBE": 0.0}, {"member": "SiH4", "note": "The precursor's carbon has no sink in the model's main runs, so any that stays shuts the face, and limits the growth by assumption. A lack of deposition by the precursor alone, or a window's upper end, is therefore no sign that it's stable. In the other limit, if its carbon can also become graphite with no barrier, which may be too easy, the precursor alone first goes on depositing at 300 °C in rev-vdW-DF2. Only bare C atoms and chains become graphite, so any other fragments can jam the face, and delay that by over 100 K. ", "rev-vdW-DF2": 0.0, "r²SCAN+rVV10": 0.0, "optB88-vdW": 0.0, "RPBE": 0.0}, {"member": "SiH4 and then H2", "note": "The precursor's carbon has no sink in the model's main runs, so any that stays shuts the face, and limits the growth by assumption. A lack of deposition by the precursor alone, or a window's upper end, is therefore no sign that it's stable. In the other limit, if its carbon can also become graphite with no barrier, which may be too easy, the precursor alone first goes on depositing at 300 °C in rev-vdW-DF2. Only bare C atoms and chains become graphite, so any other fragments can jam the face, and delay that by over 100 K. ", "rev-vdW-DF2": 0.0, "r²SCAN+rVV10": 0.0, "optB88-vdW": 0.0, "RPBE": 0.0}, {"member": "SiHCl3 and then H2", "note": "The precursor's carbon has no sink in the model's main runs, so any that stays shuts the face, and limits the growth by assumption. A lack of deposition by the precursor alone, or a window's upper end, is therefore no sign that it's stable. In the other limit, if its carbon can also become graphite with no barrier, which may be too easy, the precursor alone first goes on depositing at 300 °C in rev-vdW-DF2. Only bare C atoms and chains become graphite, so any other fragments can jam the face, and delay that by over 100 K. ", "rev-vdW-DF2": 0.0, "r²SCAN+rVV10": 0.0, "optB88-vdW": 0.0, "RPBE": 0.0}], "agreement": {"margin": 25.0, "all methods but RPBE": {"on_each_member's_sign": {"agree": 0, "disagree": 0, "too_close_to_tell": 12}, "on_each_pair's_order": {"agree": 0, "disagree": 0, "too_close_to_tell": 66}}, "all methods": {"on_each_member's_sign": {"agree": 0, "disagree": 0, "too_close_to_tell": 12}, "on_each_pair's_order": {"agree": 0, "disagree": 0, "too_close_to_tell": 66}}, "r²SCAN+rVV10 against rev-vdW-DF2": {"on_each_member's_sign": {"agree": 0, "disagree": 0, "too_close_to_tell": 12}, "on_each_pair's_order": {"agree": 0, "disagree": 0, "too_close_to_tell": 66}, "mean_difference": 0.0, "mean_absolute_difference_as_percent_of_the_mean_size": null, "mean_absolute_difference_in_changes_between_members_as_percent_of_their_mean_size": null}, "optB88-vdW against rev-vdW-DF2": {"on_each_member's_sign": {"agree": 0, "disagree": 0, "too_close_to_tell": 12}, "on_each_pair's_order": {"agree": 0, "disagree": 0, "too_close_to_tell": 66}, "mean_difference": 0.0, "mean_absolute_difference_as_percent_of_the_mean_size": null, "mean_absolute_difference_in_changes_between_members_as_percent_of_their_mean_size": null}, "RPBE against rev-vdW-DF2": {"on_each_member's_sign": {"agree": 0, "disagree": 0, "too_close_to_tell": 12}, "on_each_pair's_order": {"agree": 0, "disagree": 0, "too_close_to_tell": 66}, "mean_difference": 0.0, "mean_absolute_difference_as_percent_of_the_mean_size": null, "mean_absolute_difference_in_changes_between_members_as_percent_of_their_mean_size": null}}}]}